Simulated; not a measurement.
{"formula": "Tl5Mg3Br12", "space_group": "P-62m", "property": "Bader charges", "method": {"name": "r²SCAN+rVV10, with Bader's analysis of the density", "program": "our DFT code", "known_error": "In our tests on over 100 crystals, our DFT code's and VASP's mean charges of an element differed by 0.01 e in the median, and by about 0.3 e at most, in perchlorates, where our DFT code's match a calculation with all the electrons."}, "notes": ["Sites are numbered by element in the order of the structure's list, and are given only where an element's atoms differ by 0.05 e or more.", "A Bader charge is not an oxidation state: in a salt it's usually smaller, and in an alloy it also counts how the atoms share the space.", "Our own script averages the atoms' charges, and gives any maximum of the density on a bond between two like atoms of a non-metal or metalloid to those atoms.", "Electrons between the atoms, as in an electride, count as an atom's unless the density has a maximum there.", "The values leave out spin–orbit coupling."], "caution": "The crystal's structure or ground state is in some doubt; see the notes after the results.", "structure": {"cell": {"a": 13.136, "c": 3.989}, "sites": [["Tl", "2c", "1/3", "2/3", 0], ["Tl", "3f", 0.2815, 0, 0], ["Mg", "3g", 0.669, 0, 0.5], ["Br", "3f", 0.534, 0, 0], ["Br", "3f", 0.8113, 0, 0], ["Br", "6k", 0.2093, 0.4462, 0.5]], "relaxed_in": "r²SCAN+rVV10", "starting_structure": "a guess, made by putting other elements into a known structure and scaling its cell"}, "values": {"mean_charges_e": {"Tl": 0.72, "Mg": 1.72, "Br": -0.73}, "charges_of_unlike_sites_e": {"Br1": -0.82, "Br2": -0.78, "Br3": -0.66}, "mean_basin_volumes_Å3": {"Tl": 28.6, "Mg": 6.1, "Br": 35.5}}, "ground_state": {"method": "r²SCAN+rVV10", "program": "our DFT code", "energy_above_hull_meV_per_atom": 41, "magnetic_order": "none"}, "notes_on_the_results": {"notes": ["The remaining notes are on the crystal's structure and ground state.", "In our runs, under 1% of the halogen-rich crystals that began from a measured structure were metals without moments. So the real crystal may distort, split its valences or take moments, and have a gap, though HSE06 seldom opened one in such a metal's own structure."]}, "run_times": {"this_property": ["Our DFT code, r²SCAN+rVV10 single point with Bader charges (20 atoms, 208 k-points): 32 s on 16 vCPUs (Intel Xeon)."]}}